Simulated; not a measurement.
{"material": "P6₃/mmc Zr(0001) on P-3m1 Ge₂Sb₂Te₅(0001)", "family": "metals on semiconductors and insulators", "design": {"substrate": "Ge2Sb2Te5", "film": "Zr", "fit": 1}, "method": "One abrupt interface between two stoichiometric slabs in vacuum, at 0 K, with the film strained to the substrate. Indices are on the axes of each space group's standard setting. Each crystal was relaxed beforehand in r²SCAN+rVV10 in VASP. The learned potential PET-MAD ranked its faces and endings, and with D3 chose the arrangement, and but for magnetic metals and some other magnets set the film's thinning and inner displacements and each slab's far face, which DFT holds as they are. r²SCAN+rVV10 in our DFT code (PAW, 480 eV, dipole correction) relaxed up to 6 Å on each side of the interface, and the same atoms of each slab alone, for up to three pairs of endings. The values are those of the pair with the highest work of separation less the cost of its two cuts, which is the potential's less what the bare slabs gain in DFT. Band edges are those of the unstrained bulk crystals in HSE06, plus any spin–orbit shift from r²SCAN in VASP, lined up by the atoms' potentials in each slab's middle, and followed to the interface along any field there.", "check_against_measurements": {"summary": "The barriers were compared with published measurements on 249 pairs, whatever face was measured and with a pair's two barriers related by its measured gap, and were 0.45 eV off for electrons and 0.53 for holes (root mean square), with the largest misses on wide gaps. Their differences between two substrates under one metal beat predicting none, though for electrons only narrowly without the gaps of over 5 eV, but those between two metals on one substrate didn't: they were 0.44 eV off against 0.38, though 70% of those measured at 0.2 eV or more had the right sign. The works were compared with those of 62 pairs, mostly from liquid drops on ceramics or glass and then raised by 28% (the median by which the solid metals' calculated surface energies exceed their liquids' measured surface tensions), and were 0.76 J/m² too high on average, most of all on nitrides, SiC and diamond, and their differences were worse than predicting none (1.04 against 0.54 J/m²). The dipole is unchecked. Where two metals' barriers were calculated to differ by 0.65 eV or more, the measured difference was typically a third of that, so a ranking of metals is the calculation's, and may not hold in real contacts. The 25 electron barriers that were calculated at 0.6 eV or less, with 1.5 eV or more for holes, were 0.5 eV too low on average. About a fifth of the library was added after this comparison: most of its magnets, ordered alloys and semimetals, every crystal of over 24 atoms, and those with Pr, Nd or a noble gas. Eleven electron barriers with those metals, seven of them Cr's, were then 0.77 eV off, or 0.43 without Cr on BN, which was 2.2 eV too low. Three more were stopped unfinished.", "properties": {"electron barrier": {"bar": "missed, with an error in a change of substrate of 0.63 eV, against a bar of 0.40 and 1.31 for predicting no change", "least_change_taken_as_resolved": "0.65 eV"}, "hole barrier": {"bar": "missed, with an error in a change of substrate of 0.80 eV, against a bar of 0.40 and 1.71 for predicting no change", "least_change_taken_as_resolved": "0.8 eV"}}, "failed": {"a barrier's change between two metals on one substrate": "an error of 0.44 eV, against a bar of 0.40 and 0.38 for predicting no change", "work of separation": "an error in a change of 1.04 J/m², against a bar of 0.45 and 0.54 for predicting no change"}}, "known_limit": "Against measurements of liquid metals on crystals with a gap, this method's works of separation did worse than predicting no change. They are those of ideal, clean faces, and can be many times the measured ones, above all on diamond, SiC and nitrides.", "warnings": ["Spin–orbit coupling may close or invert Ge₂Sb₂Te₅'s gap, which these edges don't allow for, so they may be out by a few tenths of an eV.", "Ge₂Sb₂Te₅ is a small ordered cell, which stands for a crystal whose mixed atoms are usually disordered. Its gap and band edges may differ from a random one's by a few tenths of an eV.", "Nothing tests how far the two crystals would react in time, or whether this interface could be grown. Other faces, endings or oxygen contents can give very different values."], "caution": "Some of these results are doubtful; see the notes after them.", "substrate": {"formula": "Ge2Sb2Te5", "space_group": "P-3m1", "lattice_lengths_A": [4.243, 4.243, 17.33], "face": "(0001)", "cells_in_the_ending": 1, "outer_planes_before_relaxing": "Te, Sb at 1.7 Å", "on_the_relaxed_bare_face": "each element's outermost atom lies at a depth of 0.0 Å for Te, 1.7 Å for Sb and 5.4 Å for Ge", "hse06_gap_eV": 0.33, "r2scan_rvv10_gap_without_spin_orbit_coupling_eV": 0.37, "spin_orbit_coupling_included": true, "bare_ionisation_energy_eV": 4.68, "bare_electron_affinity_eV": 4.35}, "film": {"formula": "Zr", "space_group": "P6_3/mmc", "lattice_lengths_A": [3.236, 3.236, 5.14], "face": "(0001)", "cells_in_the_ending": 1, "outer_planes_before_relaxing": "Zr, Zr at 2.6 Å", "note": "The lattice lengths are the unstrained crystal's, and the bare levels the strained film's.", "bare_work_function_eV": 4.4}, "fit": "7 cells of Zr(0001) on 4 of Ge₂Sb₂Te₅(0001), with [1-540] along [11-20], in 62.4 Å² and 107 atoms; the film is strained by −0.9% and −0.9% in the plane and +0.6% along its normal", "values": {"electron_barrier_eV": 0.03, "hole_barrier_eV": 0.3, "work_of_separation_J_per_m2": 1.99, "shortest_distance_across_A": 2.76, "interface_dipole_eV": 0.02}, "standard_errors": {}, "definitions": {"electron_barrier_eV": "The substrate's conduction edge less the Fermi level.", "hole_barrier_eV": "The Fermi level less the substrate's valence edge.", "work_of_separation_J_per_m2": "The energy to part the interface into two relaxed slabs, with the film still strained.", "shortest_distance_across_A": "The shortest distance between an atom of the substrate and one of the film.", "interface_dipole_eV": "How far joining raises the film's levels against the substrate's, from where a common vacuum level puts them."}, "search": ["the learned potential PET-MAD, with D3's dispersion, relaxed 32 placings, and has a work of separation of 2.00 J/m² for this one", "Ge₂Sb₂Te₅ ends, before relaxing and in one cell of its face, in Te, Sb at 1.7 Å", "Zr ends, before relaxing and in one cell of its face, in Zr, Zr at 2.6 Å"], "other_endings": [], "bonding": "shortest distance across 2.76 Å (Zr–Te, the film's atom first); contacts within 1.17 times their covalent radii and 0.7 Å of both atoms' shortest: Zr–Te 20.8 per nm² at 2.76–3.25 Å", "structure": {"cell_A": [[8.487, 0.0, 0.0], [-4.243, 7.35, 0.0], [0.0, 0.0, 57.6]], "symbols": "Te Sb Te Ge Te Ge Te Sb Te Te Sb Te Ge Te Ge Te Sb Te Te Sb Te Ge Te Ge Te Sb Te Te Sb Te Ge Te Ge Te Sb Te Te Sb Te Ge Te Ge Te Sb Te Te Sb Te Ge Te Ge Te Sb Te Te Sb Te Ge Te Ge Te Sb Te Te Sb Te Ge Te Ge Te Sb Te Zr Zr Zr Zr Zr Zr Zr Zr Zr Zr Zr Zr Zr Zr Zr Zr Zr Zr Zr Zr Zr Zr Zr Zr Zr Zr Zr Zr Zr Zr Zr Zr Zr Zr Zr", "substrate_atoms": 72, "positions_from_the_learned_potential_A": [[2.12, 1.23, 6.6], [0.01, 0.0, 8.31], [0.0, 2.45, 10.33], [2.12, 1.22, 11.99], [0.0, 0.0, 13.7], [0.0, 2.45, 15.42], [2.12, 1.22, 17.08], [0.0, 0.0, 19.11], [0.0, 2.45, 20.81], [2.12, 1.22, 23.92], [0.0, 0.0, 25.63], [0.0, 2.45, 27.66], [2.12, 1.22, 29.32], [0.0, 0.0, 31.03], [0.0, 2.45, 32.75], [2.11, 1.23, 34.6], [8.45, 0.04, 36.41], [0.06, 2.79, 38.48], [0.0, 4.9, 6.6], [-2.12, 3.68, 8.31], [-2.12, 6.13, 10.33], [0.0, 4.9, 11.99], [-2.12, 3.67, 13.7], [-2.12, 6.12, 15.42], [0.0, 4.9, 17.08], [-2.12, 3.67, 19.11], [-2.12, 6.12, 20.81], [0.0, 4.9, 23.92], [-2.12, 3.67, 25.63], [-2.12, 6.12, 27.66], [0.0, 4.9, 29.32], [-2.12, 3.67, 31.03], [-2.12, 6.12, 32.75], [0.06, 4.84, 34.61], [6.36, 3.67, 36.48], [-2.46, 5.99, 38.49], [6.37, 1.23, 6.6], [4.25, 0.0, 8.31], [4.25, 2.45, 10.33], [6.36, 1.22, 11.99], [4.24, 0.0, 13.7], [4.24, 2.45, 15.42], [6.36, 1.22, 17.08], [4.24, 0.0, 19.11], [4.24, 2.45, 20.81], [6.36, 1.22, 23.92], [4.24, 0.0, 25.63], [4.24, 2.45, 27.66], [6.36, 1.22, 29.32], [4.24, 0.0, 31.03], [4.24, 2.45, 32.75], [6.27, 1.18, 34.61], [-0.04, 7.3, 36.41], [4.51, 2.21, 38.5], [4.25, 4.9, 6.6], [2.13, 3.68, 8.31], [2.12, 6.13, 10.33], [4.24, 4.9, 11.99], [2.12, 3.67, 13.7], [2.12, 6.12, 15.42], [4.24, 4.9, 17.08], [2.12, 3.67, 19.11], [2.12, 6.12, 20.81], [4.24, 4.9, 23.92], [2.12, 3.67, 25.63], [2.12, 6.12, 27.66], [4.24, 4.9, 29.32], [2.12, 3.67, 31.03], [2.12, 6.12, 32.75], [4.24, 5.0, 34.61], [2.18, 3.67, 36.41], [2.12, 6.13, 38.38], [0.3, 1.57, 51.0], [-3.34, 7.17, 48.56], [0.3, 1.57, 45.94], [-3.34, 7.14, 43.4], [0.29, 1.45, 40.96], [6.36, 3.67, 51.0], [6.97, 1.92, 48.56], [6.36, 3.67, 45.94], [6.93, 1.95, 43.32], [6.36, 3.66, 40.61], [5.75, 0.52, 51.0], [2.12, 6.12, 48.56], [5.76, 0.52, 45.94], [2.12, 6.11, 43.26], [5.75, 0.54, 40.75], [3.93, 5.77, 51.0], [4.54, 4.02, 48.56], [3.94, 5.77, 45.94], [4.58, 4.04, 43.32], [3.96, 5.75, 40.74], [3.33, 2.62, 51.0], [3.94, 0.87, 48.56], [3.33, 2.62, 45.94], [3.96, 0.88, 43.41], [3.22, 2.68, 40.97], [-1.52, 6.82, 51.0], [-0.91, 5.07, 48.56], [-1.52, 6.82, 45.94], [-0.92, 5.03, 43.31], [-1.42, 6.88, 40.96], [0.9, 4.72, 51.0], [1.51, 2.97, 48.56], [0.91, 4.72, 45.94], [1.48, 2.98, 43.41], [0.88, 4.7, 40.73]], "relaxed_positions_A": [[2.12, 1.23, 6.6], [0.01, 0.0, 8.31], [0.0, 2.45, 10.33], [2.12, 1.22, 11.99], [0.0, 0.0, 13.7], [0.0, 2.45, 15.42], [2.12, 1.22, 17.08], [0.0, 0.0, 19.11], [0.0, 2.45, 20.81], [2.12, 1.22, 23.92], [0.0, 0.0, 25.63], [0.0, 2.45, 27.66], [2.12, 1.22, 29.32], [0.0, 0.0, 31.03], [0.0, 2.45, 32.75], [2.12, 1.37, 34.36], [8.97, -0.1, 36.19], [-0.07, 2.79, 38.73], [0.0, 4.9, 6.6], [-2.12, 3.68, 8.31], [-2.12, 6.13, 10.33], [0.0, 4.9, 11.99], [-2.12, 3.67, 13.7], [-2.12, 6.12, 15.42], [0.0, 4.9, 17.08], [-2.12, 3.67, 19.11], [-2.12, 6.12, 20.81], [0.0, 4.9, 23.92], [-2.12, 3.67, 25.63], [-2.12, 6.12, 27.66], [0.0, 4.9, 29.32], [-2.12, 3.67, 31.03], [-2.12, 6.12, 32.75], [0.09, 4.89, 34.49], [6.41, 3.6, 36.62], [-2.89, 6.2, 39.26], [6.37, 1.23, 6.6], [4.25, 0.0, 8.31], [4.25, 2.45, 10.33], [6.36, 1.22, 11.99], [4.24, 0.0, 13.7], [4.24, 2.45, 15.42], [6.36, 1.22, 17.08], [4.24, 0.0, 19.11], [4.24, 2.45, 20.81], [6.36, 1.22, 23.92], [4.24, 0.0, 25.63], [4.24, 2.45, 27.66], [6.36, 1.22, 29.32], [4.24, 0.0, 31.03], [4.24, 2.45, 32.75], [6.38, 1.19, 34.32], [-1.11, 6.33, 36.89], [4.49, 2.15, 38.65], [4.25, 4.9, 6.6], [2.13, 3.68, 8.31], [2.12, 6.13, 10.33], [4.24, 4.9, 11.99], [2.12, 3.67, 13.7], [2.12, 6.12, 15.42], [4.24, 4.9, 17.08], [2.12, 3.67, 19.11], [2.12, 6.12, 20.81], [4.24, 4.9, 23.92], [2.12, 3.67, 25.63], [2.12, 6.12, 27.66], [4.24, 4.9, 29.32], [2.12, 3.67, 31.03], [2.12, 6.12, 32.75], [4.24, 4.87, 34.5], [2.1, 3.7, 36.47], [1.95, 5.95, 38.77], [0.19, 1.48, 51.33], [-3.44, 7.09, 48.89], [0.2, 1.49, 46.27], [-3.53, 7.09, 43.74], [0.23, 1.28, 41.12], [6.26, 3.58, 51.33], [6.87, 1.84, 48.89], [6.26, 3.59, 46.27], [6.88, 1.85, 43.54], [6.21, 3.62, 40.88], [5.65, 0.43, 51.33], [2.02, 6.04, 48.89], [5.66, 0.44, 46.27], [1.85, 6.04, 43.63], [5.61, 0.44, 40.97], [3.83, 5.68, 51.33], [4.44, 3.94, 48.89], [3.84, 5.69, 46.27], [4.49, 3.91, 43.62], [3.64, 5.64, 41.23], [3.23, 2.53, 51.33], [3.84, 0.79, 48.89], [3.23, 2.54, 46.27], [3.92, 0.9, 43.79], [3.17, 2.5, 41.11], [-1.62, 6.73, 51.33], [-1.01, 4.99, 48.89], [-1.62, 6.74, 46.27], [-1.03, 4.83, 43.64], [-1.46, 6.87, 41.53], [0.8, 4.63, 51.33], [1.41, 2.89, 48.89], [0.81, 4.64, 46.27], [1.44, 2.85, 43.63], [0.72, 4.58, 41.03]], "largest_force_eV_per_A": 0.062}, "notes_on_the_results": {"warnings": ["The joined cell has rearranged, moving an atom of Sb in Ge₂Sb₂Te₅ by 1.6 Å, and another search could end elsewhere."]}, "run_times": ["structure search with the learned potential PET-MAD and D3 (107 atoms): 96 s on 16 vCPUs (AMD EPYC).", "r²SCAN+rVV10 potentials and edges of a bulk crystal in our DFT code (9 atoms): 9 s on 16 vCPUs (AMD EPYC).", "HSE06 band edges of a bulk crystal in our DFT code (9 atoms): 17 s on 16 vCPUs (AMD EPYC).", "r²SCAN+rVV10 relaxation of a slab in our DFT code, 3 runs (35 to 107 atoms): 34 to 596 s each on 16 vCPUs (AMD EPYC, Intel Xeon).", "r²SCAN+rVV10 single point of a slab in our DFT code, 3 runs (35 to 107 atoms): 32 to 343 s each on 16 vCPUs (AMD EPYC)."]}